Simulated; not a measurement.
{"material": "amorphous Si₈₂Sr₁₂Mg₆ oxide", "family": "silicate, aluminate and oxynitride glasses", "design": {"Al": 0, "Mg": 6, "Sr": 12, "La": 0, "Y": 0, "Sc": 0, "Ta": 0, "Ti": 0, "nitrogen": 0}, "nominal_atomic_percent": {"Si": 29.08, "Sr": 4.25, "Mg": 2.13, "O": 64.54}, "method": "One small cell of this glass, which a learned potential quenched from the melt. r²SCAN in the DFT code relaxed the atoms without spin, in a cell whose volume the potential had set, and HSE06 was run on the result. A gap lies between a cell's highest filled and lowest empty levels at Γ, so tail and defect states count. The formation energy is from the elements' crystals and O₂ and N₂ molecules, with no correction. The quench is many orders of magnitude faster than any real melt's, and the glass has no hydrogen or pores, so a deposited film may be denser or lighter. This composition may crystallise or unmix when it is really melted.", "check_against_measurements": "None of these values has been checked against measurements.", "atoms_in_the_cell": {"Mg": 2, "O": 51, "Si": 23, "Sr": 3}, "shows_crystalline_order": false, "formation_energy_ev_per_atom": -2.967, "r2scan_gap_ev": 4.313, "hse06_gap_ev": 5.387, "relaxation": {"converged": true, "steps": 6, "energy_change_ev": -0.101, "largest_force_left_ev_per_angstrom": 0.055}, "structure_from_the_learned_potential": {"cubic_cell_side_angstrom": 10.575, "positions_angstrom": {"Mg": [[8.938, 9.876, 2.453], [1.615, 9.917, 1.96]], "O": [[4.983, 9.525, 3.049], [1.065, 6.65, 5.637], [4.103, 9.473, 8.151], [3.967, 2.911, 0.102], [8.274, 8.561, 1.044], [8.441, 0.48, 7.459], [1.426, 4.204, 4.565], [2.449, 9.895, 3.676], [5.987, 0.8, 6.68], [5.027, 7.744, 9.748], [5.996, 4.282, 1.226], [7.916, 1.697, 5.152], [7.038, 0.539, 2.928], [0.414, 5.002, 9.484], [2.702, 2.873, 2.479], [5.638, 5.429, 6.133], [3.509, 7.399, 3.602], [8.103, 5.588, 2.153], [8.961, 3.491, 8.569], [9.993, 8.669, 6.091], [4.628, 5.17, 9.669], [7.633, 9.648, 5.466], [4.056, 6.652, 1.199], [5.895, 7.727, 7.258], [2.978, 5.081, 6.522], [8.074, 1.214, 9.868], [3.347, 0.756, 6.52], [4.005, 4.48, 4.171], [2.114, 5.431, 2.464], [7.646, 3.126, 3.018], [4.907, 1.276, 4.383], [4.092, 9.013, 5.545], [6.407, 3.218, 9.441], [9.001, 8.298, 3.688], [9.508, 1.041, 3.074], [8.428, 3.481, 0.546], [6.669, 9.655, 8.959], [6.006, 7.412, 4.447], [1.708, 7.912, 1.746], [7.997, 7.013, 5.95], [10.384, 7.297, 10.524], [0.799, 2.441, 8.742], [0.358, 4.423, 6.959], [2.427, 6.753, 9.696], [4.784, 1.286, 1.81], [2.379, 0.8, 0.824], [10.497, 9.803, 0.974], [0.464, 7.278, 8.082], [4.621, 3.052, 6.303], [9.311, 9.477, 9.289], [1.815, 9.109, 6.902]], "Si": [[1.441, 5.064, 5.969], [2.598, 4.173, 3.411], [9.588, 8.733, 0.155], [0.71, 7.915, 6.637], [7.501, 0.516, 6.156], [7.564, 4.148, 1.759], [3.386, 1.948, 1.295], [8.061, 10.475, 8.915], [8.621, 8.36, 5.255], [7.987, 2.847, 9.694], [4.706, 1.496, 5.974], [5.41, 0.524, 3.057], [0.022, 3.771, 8.44], [3.32, 9.716, 6.753], [5.479, 8.655, 8.48], [0.815, 6.545, 9.457], [3.705, 8.978, 3.972], [3.984, 6.566, 10.138], [2.819, 6.903, 2.243], [8.14, 1.679, 3.534], [5.25, 3.856, 10.399], [4.348, 4.551, 5.782], [6.331, 6.906, 5.896]], "Sr": [[10.227, 6.544, 2.561], [6.404, 7.361, 2.189], [1.145, 0.342, 9.362]]}}, "structure_relaxed_by_dft": {"cubic_cell_side_angstrom": 10.575, "positions_angstrom": {"Mg": [[8.895, 9.886, 2.46], [1.564, 9.924, 2.029]], "O": [[5.002, 9.517, 3.038], [1.139, 6.652, 5.653], [4.115, 9.458, 8.114], [3.912, 2.893, 0.101], [8.246, 8.58, 1.029], [8.449, 0.479, 7.445], [1.471, 4.199, 4.602], [2.479, 9.882, 3.687], [6.002, 0.759, 6.659], [5.006, 7.718, 9.7], [5.947, 4.251, 1.219], [7.936, 1.695, 5.142], [7.051, 0.521, 2.935], [0.358, 5.042, 9.507], [2.737, 2.865, 2.52], [5.71, 5.405, 6.151], [3.54, 7.397, 3.585], [8.045, 5.566, 2.144], [8.928, 3.524, 8.566], [10.036, 8.675, 6.029], [4.572, 5.156, 9.679], [7.659, 9.63, 5.442], [4.017, 6.694, 1.177], [5.94, 7.733, 7.228], [3.032, 5.071, 6.542], [8.047, 1.235, 9.834], [3.36, 0.758, 6.518], [4.047, 4.47, 4.202], [2.151, 5.42, 2.494], [7.619, 3.114, 3.016], [4.906, 1.262, 4.38], [4.124, 9.003, 5.539], [6.356, 3.209, 9.43], [8.996, 8.268, 3.658], [9.507, 1.049, 3.051], [8.368, 3.471, 0.538], [6.667, 9.64, 8.951], [6.032, 7.399, 4.453], [1.644, 7.891, 1.822], [8.046, 7.0, 5.941], [10.37, 7.352, 10.509], [0.77, 2.494, 8.793], [0.392, 4.455, 6.994], [2.396, 6.769, 9.692], [4.801, 1.289, 1.811], [2.37, 0.791, 0.878], [10.481, 9.819, 0.989], [0.456, 7.304, 8.059], [4.657, 3.033, 6.327], [9.305, 9.521, 9.294], [1.833, 9.124, 6.882]], "Si": [[1.493, 5.065, 5.999], [2.64, 4.17, 3.447], [9.567, 8.774, 0.161], [0.74, 7.929, 6.609], [7.522, 0.503, 6.131], [7.511, 4.128, 1.757], [3.392, 1.937, 1.324], [8.044, 10.49, 8.897], [8.649, 8.347, 5.228], [7.943, 2.869, 9.677], [4.723, 1.48, 5.969], [5.426, 0.511, 3.052], [10.562, 3.807, 8.462], [3.334, 9.72, 6.719], [5.485, 8.64, 8.448], [0.782, 6.583, 9.448], [3.732, 8.968, 3.967], [3.949, 6.567, 10.127], [2.797, 6.909, 2.251], [8.15, 1.678, 3.524], [5.201, 3.837, 10.394], [4.405, 4.542, 5.808], [6.385, 6.888, 5.883]], "Sr": [[10.186, 6.476, 2.517], [6.397, 7.363, 2.202], [1.113, 0.409, 9.423]]}}, "run_times": ["a learned potential's quench at 7 K/ps in LAMMPS, 4 melts to a run, 4 runs (400 to 401 atoms): 2,889 to 4,372 s each on 4 vCPUs (AMD EPYC, Intel Xeon).", "a learned potential's quench of 6 small cells in LAMMPS (79 atoms): 186 s on 4 vCPUs (Intel Xeon).", "r²SCAN relaxation, 6 runs (79 atoms): 33 to 60 s each on 16 vCPUs (AMD EPYC).", "r²SCAN single point, 6 runs (79 atoms): 9 to 12 s each on 16 vCPUs (AMD EPYC, Intel Xeon).", "HSE06 single point, 6 runs (79 atoms): 16 to 25 s each on 16 vCPUs (AMD EPYC)."]}